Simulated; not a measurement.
{"material": "F-43m GaSb(100) on P6₃/mmc YCuO₂(11-22)", "family": "junctions of semiconductors and insulators", "design": {"substrate": "YCuO2", "film": "GaSb", "fit": 1}, "method": "One abrupt interface between two stoichiometric slabs in vacuum, at 0 K, with the film strained to the substrate. Indices are on the axes of each space group's standard setting. Each crystal was relaxed beforehand in r²SCAN+rVV10 in VASP. The learned potential PET-MAD ranked its faces and endings, and with D3 chose the arrangement, and but for magnetic metals and some other magnets set the film's thinning and inner displacements and each slab's far face, which DFT holds as they are. r²SCAN+rVV10 in our DFT code (PAW, 480 eV, dipole correction) relaxed up to 6 Å on each side of the interface, and the same atoms of each slab alone, for up to three pairs of endings. The values are those of the pair with the highest work of separation less the cost of its two cuts, which is the potential's less what the bare slabs gain in DFT. Band edges are those of the unstrained bulk crystals in HSE06, plus any spin–orbit shift from r²SCAN in VASP, lined up by the atoms' potentials in each slab's middle, and followed to the interface along any field there.", "check_against_measurements": {"summary": "The valence offsets were compared with published measurements on 103 pairs, whatever face was measured, and the conduction offsets on 40, many of them derived from measured gaps. They were 0.91 and 0.93 eV off (root mean square). Half of the valence offsets were within 0.38 eV, but 19 missed by over 1 eV, and the worst by 3.9 eV. Sorted afterwards, those with a face that is said to be made neutral by a partly filled plane, or with a warning of a field, did no better than predicting no change, and those with a gap of over 6 eV were about 1.2 eV off. The work and the dipole are unchecked. About a fifth of the library was added after this comparison: most of its magnets, ordered alloys and semimetals, every crystal of over 24 atoms, and those with Pr, Nd or a noble gas.", "properties": {"valence offset": {"bar": "missed, with a mean error in a change of 0.92 eV, against a bar of 0.35 and 1.76 for predicting no change", "least_change_taken_as_resolved": "0.95 eV"}, "conduction offset": {"bar": "missed, with a mean error in a change of 0.70 eV, against a bar of 0.35 and 1.42 for predicting no change", "least_change_taken_as_resolved": "0.95 eV"}}}, "known_limit": "Our DFT code often warns that a k-mesh, which is shifted off Γ, lacks the crystal's symmetry. For 107 bulk crystals with that warning, the HSE06 gaps were within 0.1 eV of VASP's. Its effect on the slabs is untested.", "warnings": ["Nothing tests how far the two crystals would react in time, or whether this interface could be grown. Other faces, endings or oxygen contents can give very different values."], "caution": "Some of these results are doubtful; see the notes after them.", "substrate": {"formula": "YCuO2", "space_group": "P6_3/mmc", "lattice_lengths_A": [3.519, 3.519, 11.347], "face": "(11-22)", "cells_in_the_ending": 1, "outer_planes_before_relaxing": "O, Cu at 0.5 Å, O at 1.1 Å, Y₂ at 1.4 Å (the cut goes through a plane of O₂, and leaves it partly filled, with O)", "on_the_relaxed_bare_face": "each element's outermost atom lies at a depth of 0.0 Å for O, 0.2 Å for Cu and 0.4 Å for Y", "hse06_gap_eV": 3.93, "r2scan_rvv10_gap_without_spin_orbit_coupling_eV": 2.94, "spin_orbit_coupling_included": true, "bare_ionisation_energy_eV": 4.78, "bare_electron_affinity_eV": 0.85}, "film": {"formula": "GaSb", "space_group": "F-43m", "lattice_lengths_A": [6.11, 6.11, 6.11], "face": "(100)", "cells_in_the_ending": 2, "outer_planes_before_relaxing": "Ga, Sb₂ at 1.5 Å", "on_the_relaxed_bare_face": "each element's outermost atom lies at a depth of 0.0 Å for Ga and 0.1 Å for Sb", "note": "The lattice lengths are the unstrained crystal's, and the bare levels the strained film's.", "hse06_gap_eV": 0.61, "r2scan_rvv10_gap_without_spin_orbit_coupling_eV": 0.49, "spin_orbit_coupling_included": true, "bare_ionisation_energy_eV": 4.28, "bare_electron_affinity_eV": 3.66}, "fit": "4 cells of GaSb(100) on 1 of YCuO₂(11-22), with [010] along [1-100], in 72.4 Å² and 152 atoms; the film is strained by −0.2% and −2.8% in the plane and +1.6% along its normal", "values": {"valence_offset_eV": 2.24, "conduction_offset_eV": -1.07, "work_of_separation_J_per_m2": 1.02, "shortest_distance_across_A": 1.89, "interface_dipole_eV": 1.74, "alignment": "straddling (type I), with the lower conduction edge in GaSb and the higher valence edge in GaSb"}, "standard_errors": {}, "definitions": {"valence_offset_eV": "The film's valence edge less the substrate's.", "conduction_offset_eV": "The film's conduction edge less the substrate's.", "work_of_separation_J_per_m2": "The energy to part the interface into two relaxed slabs, with the film still strained.", "shortest_distance_across_A": "The shortest distance between an atom of the substrate and one of the film.", "interface_dipole_eV": "How far joining raises the film's levels against the substrate's, from where a common vacuum level puts them."}, "search": ["the learned potential PET-MAD, with D3's dispersion, relaxed 32 placings of 2 pairs of endings, and has a work of separation of 0.99 J/m² for this one", "YCuO₂ ends, before relaxing and in one cell of its face, in O, Cu at 0.5 Å, O at 1.1 Å, Y₂ at 1.4 Å (the cut goes through a plane of O₂, and leaves it partly filled, with O)", "GaSb(100) is made neutral by a partly filled outer plane, and ends, before relaxing and in 2 cells of its face, in Ga, Sb₂ at 1.5 Å"], "other_endings": ["in the same DFT with GaSb ending in Sb, Ga₂ at 1.5 Å, which ranks 0.24 J/m² behind: valence offset +1.48 eV, conduction offset −1.83 eV, dipole +1.62 eV and work of separation 1.00 J/m², with a bare ionisation energy of 4.92 eV for GaSb and Ga–O nearest across (its joined cell's furthest atom, of Sb, moved 1.14 Å; less sure, for a field in a slab, next to no gap in the joined cell, states deep in a bare slab's gap and a rearranged bare slab)"], "bonding": "shortest distance across 1.89 Å (Ga–O, the film's atom first); contacts within 1.17 times their covalent radii and 0.7 Å of both atoms' shortest: Ga–O 2.8 per nm² at 1.89–2.03 Å, Ga–Cu 1.4 per nm² at 2.51 Å, Sb–Y 4.1 per nm² at 3.18–3.78 Å", "structure": {"cell_A": [[6.095, 0.0, 0.0], [0.0, 11.88, 0.0], [0.0, 0.0, 56.0]], "symbols": "O Cu O Y Y O O Cu Cu O O Y Y O O Cu Cu O O Y Y O O Cu Cu O O Y Y O O Cu Cu O O Y Y O O Cu Cu O O Y Y O O Cu Cu O O Y Y O O Cu Cu O O Y Y O O Cu Cu O O Y Y O O Cu Cu O O Y Y O O Cu Cu O O Y Y O Cu O Ga Sb Sb Ga Ga Sb Sb Ga Ga Sb Sb Ga Ga Sb Sb Ga Ga Sb Sb Ga Ga Sb Sb Ga Ga Sb Sb Ga Ga Sb Sb Ga Ga Sb Sb Ga Ga Sb Sb Ga Ga Sb Sb Ga Ga Sb Sb Ga Ga Sb Sb Ga Ga Sb Sb Ga Ga Sb Sb Ga Ga Sb Sb Ga", "substrate_atoms": 88, "positions_from_the_learned_potential_A": [[0.98, 6.69, 6.61], [1.13, 8.36, 7.19], [1.17, 10.13, 7.58], [5.94, 5.59, 7.84], [3.04, 11.12, 7.92], [3.96, 6.24, 8.19], [4.91, 0.3, 8.22], [3.88, 7.96, 8.63], [4.95, 2.0, 8.77], [5.04, 3.78, 9.12], [4.03, 9.69, 9.15], [3.1, 4.87, 9.58], [6.09, 10.68, 9.35], [1.0, 5.67, 9.74], [2.05, 11.66, 9.77], [1.04, 7.43, 10.25], [2.1, 1.5, 10.32], [2.07, 3.24, 10.81], [1.02, 9.15, 10.83], [0.02, 4.12, 11.11], [3.04, 10.12, 11.17], [4.11, 5.16, 11.48], [5.08, 11.09, 11.44], [4.09, 6.89, 12.01], [5.07, 0.94, 11.97], [5.08, 2.67, 12.51], [4.06, 8.61, 12.51], [3.05, 3.65, 12.82], [6.09, 9.59, 12.82], [1.02, 4.63, 13.12], [2.03, 10.57, 13.12], [1.02, 6.36, 13.66], [2.03, 0.42, 13.66], [2.03, 2.15, 14.19], [1.02, 8.09, 14.19], [6.09, 3.13, 14.5], [3.05, 9.07, 14.5], [4.06, 4.11, 14.8], [5.08, 10.05, 14.8], [4.06, 5.84, 15.34], [5.08, 11.78, 15.34], [5.08, 1.63, 15.87], [4.06, 7.57, 15.87], [3.05, 2.61, 16.18], [6.09, 8.55, 16.18], [1.02, 3.58, 16.48], [2.03, 9.52, 16.48], [1.02, 5.32, 17.02], [2.03, 11.26, 17.02], [2.03, 1.11, 17.56], [1.02, 7.05, 17.56], [6.09, 2.08, 17.86], [3.05, 8.02, 17.86], [4.06, 3.06, 18.16], [5.08, 9.0, 18.16], [4.06, 4.79, 18.7], [5.08, 10.73, 18.7], [5.08, 0.59, 19.24], [4.06, 6.53, 19.24], [3.05, 1.56, 19.54], [6.09, 7.5, 19.54], [1.04, 2.58, 19.82], [2.04, 8.43, 19.87], [1.03, 4.28, 20.43], [2.01, 10.17, 20.33], [2.0, 0.02, 20.84], [0.98, 6.0, 20.97], [6.08, 1.13, 21.17], [3.04, 6.92, 21.22], [3.99, 1.96, 21.62], [5.05, 7.96, 21.5], [3.91, 3.68, 22.2], [5.14, 9.71, 22.0], [5.16, 11.49, 22.45], [4.01, 5.41, 22.78], [2.98, 0.14, 22.81], [6.05, 6.51, 22.98], [1.17, 1.54, 23.09], [2.01, 7.41, 23.22], [1.33, 3.34, 23.36], [1.81, 9.15, 23.67], [1.56, 10.87, 24.06], [1.1, 4.97, 24.27], [6.09, 0.21, 24.45], [3.09, 6.16, 24.63], [4.79, 7.45, 24.5], [4.45, 9.24, 24.47], [4.13, 11.07, 24.8], [0.69, 1.52, 49.39], [5.01, 9.21, 49.26], [2.46, 11.66, 49.27], [3.73, 1.53, 47.65], [0.68, 10.44, 47.64], [2.2, 8.94, 46.05], [5.26, 0.05, 46.05], [0.68, 7.47, 44.5], [3.73, 10.44, 44.5], [5.25, 8.96, 42.95], [2.2, 0.05, 42.95], [3.73, 7.47, 41.4], [0.68, 10.44, 41.4], [2.2, 8.96, 39.85], [5.25, 0.05, 39.85], [0.68, 1.53, 38.29], [3.73, 10.44, 38.29], [5.25, 8.96, 36.74], [2.2, 0.05, 36.74], [3.73, 7.47, 35.19], [0.68, 10.44, 35.19], [2.2, 8.96, 33.64], [5.25, 0.05, 33.64], [0.68, 1.53, 32.08], [3.73, 10.44, 32.08], [5.23, 8.91, 30.49], [2.22, 0.04, 30.53], [3.74, 1.61, 29.04], [0.73, 10.36, 28.97], [2.08, 8.85, 27.21], [5.62, 0.39, 27.61], [3.84, 10.68, 26.61], [0.69, 7.46, 49.39], [5.01, 3.27, 49.26], [2.46, 5.72, 49.27], [3.73, 7.47, 47.65], [0.68, 4.5, 47.64], [2.2, 3.0, 46.05], [5.26, 5.99, 46.05], [0.68, 1.53, 44.5], [3.73, 4.5, 44.5], [5.25, 3.02, 42.95], [2.2, 5.99, 42.95], [3.73, 1.53, 41.4], [0.68, 4.5, 41.4], [2.2, 3.02, 39.85], [5.25, 5.99, 39.85], [0.68, 7.47, 38.29], [3.73, 4.5, 38.29], [5.25, 3.02, 36.74], [2.2, 5.99, 36.74], [3.73, 1.53, 35.19], [0.68, 4.5, 35.19], [2.2, 3.02, 33.64], [5.25, 5.99, 33.64], [0.68, 7.47, 32.08], [3.73, 4.5, 32.08], [5.29, 3.03, 30.6], [2.15, 6.01, 30.53], [3.62, 7.48, 28.9], [0.69, 4.46, 28.96], [2.58, 3.39, 27.39], [4.71, 5.42, 27.45], [0.15, 3.75, 25.53]], "relaxed_positions_A": [[0.98, 6.69, 6.61], [1.13, 8.36, 7.19], [1.17, 10.13, 7.58], [5.94, 5.59, 7.84], [3.04, 11.12, 7.92], [3.96, 6.24, 8.19], [4.91, 0.3, 8.22], [3.88, 7.96, 8.63], [4.95, 2.0, 8.77], [5.04, 3.78, 9.12], [4.03, 9.69, 9.15], [3.1, 4.87, 9.58], [6.09, 10.68, 9.35], [1.0, 5.67, 9.74], [2.05, 11.66, 9.77], [1.04, 7.43, 10.25], [2.1, 1.5, 10.32], [2.07, 3.24, 10.81], [1.02, 9.15, 10.83], [0.02, 4.12, 11.11], [3.04, 10.12, 11.17], [4.11, 5.16, 11.48], [5.08, 11.09, 11.44], [4.09, 6.89, 12.01], [5.07, 0.94, 11.97], [5.08, 2.67, 12.51], [4.06, 8.61, 12.51], [3.05, 3.65, 12.82], [6.09, 9.59, 12.82], [1.02, 4.63, 13.12], [2.03, 10.57, 13.12], [1.02, 6.36, 13.66], [2.03, 0.42, 13.66], [2.03, 2.15, 14.19], [1.02, 8.09, 14.19], [6.09, 3.13, 14.5], [3.05, 9.07, 14.5], [4.06, 4.11, 14.8], [5.08, 10.05, 14.8], [4.06, 5.84, 15.34], [5.08, 11.78, 15.34], [5.08, 1.63, 15.87], [4.06, 7.57, 15.87], [3.05, 2.61, 16.18], [6.09, 8.55, 16.18], [1.02, 3.58, 16.48], [2.03, 9.52, 16.48], [1.02, 5.32, 17.02], [2.03, 11.26, 17.02], [2.03, 1.11, 17.56], [1.02, 7.05, 17.56], [6.09, 2.08, 17.86], [3.05, 8.02, 17.86], [4.06, 3.06, 18.16], [5.08, 9.0, 18.16], [4.06, 4.79, 18.7], [5.08, 10.73, 18.7], [5.08, 0.59, 19.24], [4.06, 6.53, 19.24], [3.05, 1.56, 19.54], [6.09, 7.5, 19.54], [1.05, 2.6, 19.8], [2.04, 8.44, 19.86], [1.04, 4.29, 20.44], [1.99, 10.18, 20.33], [1.99, 0.02, 20.83], [0.98, 6.01, 20.96], [6.09, 1.16, 21.18], [3.04, 6.95, 21.24], [3.99, 1.98, 21.61], [5.05, 7.98, 21.48], [3.9, 3.7, 22.19], [5.16, 9.73, 21.98], [5.16, 11.51, 22.43], [4.0, 5.43, 22.76], [2.98, 0.15, 22.81], [6.04, 6.52, 22.98], [1.18, 1.57, 23.08], [1.99, 7.44, 23.2], [1.33, 3.37, 23.37], [1.79, 9.18, 23.64], [1.54, 10.9, 24.03], [1.09, 4.99, 24.27], [6.08, 0.24, 24.45], [3.06, 6.18, 24.64], [4.76, 7.48, 24.46], [4.45, 9.27, 24.47], [4.1, 11.1, 24.77], [0.72, 1.51, 49.36], [5.04, 9.19, 49.23], [2.49, 11.65, 49.24], [3.76, 1.51, 47.62], [0.71, 10.42, 47.61], [2.23, 8.92, 46.01], [5.29, 0.04, 46.02], [0.71, 7.45, 44.47], [3.76, 10.42, 44.47], [5.28, 8.94, 42.92], [2.23, 0.03, 42.92], [3.76, 7.45, 41.37], [0.71, 10.42, 41.37], [2.23, 8.94, 39.82], [5.28, 0.03, 39.82], [0.71, 1.51, 38.26], [3.76, 10.42, 38.26], [5.28, 8.94, 36.71], [2.23, 0.03, 36.71], [3.76, 7.45, 35.16], [0.71, 10.42, 35.16], [2.23, 8.94, 33.61], [5.28, 0.03, 33.61], [0.71, 1.51, 32.05], [3.76, 10.42, 32.05], [5.25, 8.88, 30.48], [2.25, 0.02, 30.49], [3.76, 1.59, 29.0], [0.76, 10.32, 28.98], [2.07, 8.78, 27.19], [5.62, 0.31, 27.6], [3.81, 10.64, 26.57], [0.72, 7.45, 49.36], [5.04, 3.25, 49.23], [2.49, 5.71, 49.24], [3.76, 7.45, 47.62], [0.71, 4.48, 47.61], [2.23, 2.98, 46.01], [5.29, 5.98, 46.02], [0.71, 1.51, 44.47], [3.76, 4.48, 44.47], [5.28, 3.0, 42.92], [2.23, 5.97, 42.92], [3.76, 1.51, 41.37], [0.71, 4.48, 41.37], [2.23, 3.0, 39.82], [5.28, 5.97, 39.82], [0.71, 7.45, 38.26], [3.76, 4.48, 38.26], [5.28, 3.0, 36.71], [2.23, 5.97, 36.71], [3.76, 1.51, 35.16], [0.71, 4.48, 35.16], [2.23, 3.0, 33.61], [5.28, 5.97, 33.61], [0.71, 7.45, 32.05], [3.76, 4.48, 32.05], [5.31, 3.01, 30.55], [2.18, 5.99, 30.5], [3.66, 7.47, 28.89], [0.71, 4.45, 28.92], [2.63, 3.39, 27.33], [4.74, 5.45, 27.4], [0.13, 3.74, 25.55]], "largest_force_eV_per_A": 0.061}, "notes_on_the_results": {"warnings": ["Alone, the slab of YCuO₂ has states deep in its gap, as a face that isn't fully reconstructed does. Its bare levels, the dipole and the work may therefore be far from a real surface's, and so may the line-up where the crystals hardly bond.", "GaSb's bare levels, and so the dipole, are those of its partly filled plane, and may be far from a real surface's. So may the line-up, where the crystals hardly bond.", "The joined cell has rearranged, moving an atom of O in YCuO₂ by 1.7 Å and an atom of Ga in GaSb by 2.6 Å, and another search could end elsewhere.", "Alone, the slab of YCuO₂ has rearranged, moving an atom of O by 1.7 Å, much as in the joined cell. Its bare levels are that slab's, and the work is measured against it.", "Alone, the slab of GaSb has rearranged, moving an atom of Ga by 1.3 Å. Its bare levels are that slab's, and the work is measured against it."]}, "run_times": ["structure search with the learned potential PET-MAD and D3 (152 atoms): 378 s on 16 vCPUs (AMD EPYC).", "r²SCAN+rVV10 potentials and edges of a bulk crystal in our DFT code, 2 runs (2 to 8 atoms): 4 to 6 s each on 16 vCPUs (AMD EPYC).", "HSE06 band edges of a bulk crystal in our DFT code, 2 runs (2 to 8 atoms): 8 to 12 s each on 16 vCPUs (AMD EPYC).", "r²SCAN+rVV10 relaxation of a slab in our DFT code, 5 runs (64 to 152 atoms): 72 to 1,659 s each on 16 vCPUs (AMD EPYC).", "r²SCAN+rVV10 single point of a slab in our DFT code, 5 runs (64 to 152 atoms): 46 to 906 s each on 16 vCPUs (AMD EPYC, Intel Xeon)."]}